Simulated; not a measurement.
{"formula": "AgRhF5", "space_group": "C2/c", "property": "lattice thermal conductivity", "of": {"temperature_K": 300}, "method": {"name": "harmonic phonons by finite displacements in r²SCAN", "program": "Our DFT code for the forces and phonopy 4.13 for the interpolation, with our own scripts for the force constants and sums", "known_error": "In our tests of r²SCAN, 11 of 136 crystals with a measured structure had an imaginary mode, and in 7 crystals whose lowest mode was at 20i to 73i cm⁻¹, VASP's lay within 9 cm⁻¹ of it."}, "notes": ["The electrons are smeared by 0.15 eV, which weakens any anomaly that comes from the Fermi surface.", "The k-points can move a metal's low modes far: in our tests a denser mesh raised one by half in one metal, and made a large imaginary one real in another.", "The spectrum is that of this magnetic state, and weak moments that the real metal lacks could hide an instability.", "Wavevectors q are in the reciprocal axes of the conventional cell.", "The remaining notes are on the crystal's structure and ground state.", "Without a U, r²SCAN can turn an insulating oxide or halide with moments into a metal.", "r²SCAN can give a metal moments that are too large, or that the real one lacks, and can choose the wrong order."], "caution": "Some of these results are doubtful; see the notes after them.", "structure": {"cell": {"a": 7.669, "b": 7.733, "c": 7.383, "beta": 116.87}, "sites": [["Ag", "4a", 0, 0, 0], ["Rh", "4b", 0, 0.5, 0], ["F", "4e", 0, 0.4062, 0.25], ["F", "8f", 0.061, 0.2696, 0.9554], ["F", "8f", 0.2237, 0.049, 0.3565]], "relaxed_in": "r²SCAN", "starting_structure": "a guess, made by putting other elements into another crystal's structure, and relaxing or resizing it with learned potentials"}, "values": {"conductivity_W_per_m_K": null}, "ground_state": {"method": "r²SCAN", "program": "our DFT code", "energy_above_hull_meV_per_atom": 7, "magnetic_order": "ferromagnetic", "kind_of_order_is_decided_in_this_method": false}, "notes_on_the_results": {"notes": ["No conductivity was calculated, since the Boltzmann equation needs every phonon to be real.", "There are imaginary modes at 1 of the 6 wavevectors that were calculated. The lowest calculated mode is 18i cm⁻¹ at q = (1/2, 1/2, 0). It has 52% of its kinetic energy on F and 48% on Ag. F moves furthest. So in r²SCAN the crystal would distort at 0 K, but that functional can invent such a mode in a magnetic metal. In our test it gave a stable ferromagnet (hcp Co) a mode of about 250i cm⁻¹ in two codes, where PBEsol has a real one at 266 cm⁻¹.", "The remaining notes are on the crystal's structure and ground state.", "The magnetic order is undecided, since the lowest states are too close to rank with confidence.", "The ground state leaves out spin–orbit coupling, which is strong on Rh, and can change or remove the moments, and with them the order and any gap."]}, "run_times": {"this_property": ["Our DFT code, r²SCAN single point, 175 runs (spin-polarised): from 26 s (14 atoms, 256 k-points) to 5.7 min (28 atoms, 320 k-points) on 16 vCPUs, summing to 6.0 h.", "phonopy, phonon spectrum and thermal properties from given force constants (14 atoms): 2 s on 4 vCPUs (AMD EPYC).", "phonopy, phonon density of states from given force constants (14 atoms): 2 s on 4 vCPUs (AMD EPYC).", "Together these used 96 vCPU-hours."]}}